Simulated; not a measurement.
{"formula": "CaAgAl2", "space_group": "R-3m", "property": "Bader charges", "method": {"name": "r²SCAN, with Bader's analysis of the density", "program": "our DFT code", "known_error": "In our tests on over 100 crystals, our DFT code's and VASP's mean charges of an element differed by 0.01 e in the median, and by about 0.3 e at most, in perchlorates, where our DFT code's match a calculation with all the electrons."}, "notes": ["Sites are numbered by element in the order of the structure's list, and are given only where an element's atoms differ by 0.05 e or more.", "A Bader charge is not an oxidation state: in a salt it's usually smaller, and in an alloy it also counts how the atoms share the space.", "Our own script averages the atoms' charges, and gives any maximum of the density on a bond between two like atoms of a non-metal or metalloid to those atoms.", "Electrons between the atoms, as in an electride, count as an atom's unless the density has a maximum there."], "caution": "The crystal's structure or ground state is in some doubt; see the notes after the results.", "values": {"mean_charges_e": {"Ca": 1.33, "Ag": -1.43, "Al": 0.05}, "charges_of_unlike_sites_e": {"Ca1": 1.4, "Ca2": 1.3, "Ag1": -1.5, "Ag2": -1.39}, "mean_basin_volumes_Å3": {"Ca": 14.4, "Ag": 26.5, "Al": 19.8}}, "structure": {"cell": {"a": 5.587, "c": 26.81}, "sites": [["Ca", "3a", 0, 0, 0], ["Ca", "6c", 0, 0, 0.1435], ["Ag", "3b", 0, 0, 0.5], ["Ag", "6c", 0, 0, 0.3352], ["Al", "18h", 0.1644, 0.8356, 0.2512]], "relaxed_in": "r²SCAN", "starting_structure": "a guess, made by putting other elements into another crystal's structure, and relaxing or resizing it with learned potentials"}, "ground_state": {"method": "r²SCAN", "program": "our DFT code", "energy_above_hull_meV_per_atom": 1, "magnetic_order": "none"}, "notes_on_the_results": {"notes": ["The remaining notes are on the crystal's structure and ground state.", "Learned potentials relaxed some other structures of this formula and put them higher, and DFT didn't calculate them, so one may still be lower."]}, "run_times": {"this_property": ["Our DFT code, r²SCAN single point with Bader charges (12 atoms, 392 k-points): 26 s on 4 vCPUs (AMD EPYC)."]}}